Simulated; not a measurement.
{"property": "how strain changes a point defect's energies", "host": "crystalline InGaZnO4 with Ga and Zn ordered", "formula": "InGaZnO4", "defect": "Si on a site of Ga", "symbol": "Si_Ga", "method": "Plane-wave PAW DFT, in a supercell of 168 sites with one k-point away from Γ, Gaussian smearing of 0.01 eV and no symmetry, at 0 K and without vibrations, dispersion or spin–orbit coupling. Each charge starts from its own lowest site, structure and spin, which a search of many sites, rebonded shapes and random moves had found in r²SCAN and HSE06, without strain and with an older build. HSE06 relaxed the atoms to 0.005 eV/Å without strain, and to 0.01 at each strain of the series. DD-r²SCAN and r²SCAN each moved the atoms again, without strain. Each method has its own lattice and elastic constants, and its cutoff's middle is 510 eV in HSE06, 570 eV in DD-r²SCAN and 570 eV in r²SCAN. DD-r²SCAN is a dielectric-dependent global hybrid on r²SCAN, whose 24.7% of exact exchange is the inverse of r²SCAN's optical permittivity. Each relaxed cell was searched for lower electronic states. A strained one starts from the unstrained structure and magnetic order, so another form may come lower under strain. Dipoles come from the stress less the perfect supercell's, averaged over the defect's own symmetry. Charged formation energies have Kumagai and Oba's correction, with r²SCAN's static permittivity and its slope in the strain. Their dipoles take the band edge's own slope, in place of the program's estimated offset.", "known_error": "Against measurements, and as a share of their mean size, HSE06 missed the volumes of 12 dopants in Si, Ge, GaAs and diamond by 20% on average, the pressure shifts of 16 levels in Si, Ge, GaAs and InP by 19%, and the traceless dipoles of 6 defects in Si and diamond by 26%, with every clear sign right. Most of those levels' shifts are largely the band's own. No other host was checked, and so no oxide or nitride.", "definitions": "Strain and stress are positive in tension. The conventional cell's a lies along x and its b in the plane of x and y, and tensors are listed as xx, yy, zz, yz, xz and xy. The elastic dipole is minus the formation energy's slope in the strain, with the atoms' chemical potentials fixed. The relaxation volume is that energy's slope in the pressure, where 1 Å³ is 6.24 meV/GPa. It's the crystal's change of volume at a fixed number of sites. An atom's listed neighbours are only its nearest, and may leave out bonds that are over about a tenth longer. A charged defect's values depend on where its electrons go, and have the Fermi level tied to the valence band's top unless they name the conduction band. Where a strain splits either edge, dipoles and slopes take its mean, while the series takes the highest valence state and the lowest conduction one. Under biaxial strain the crystal is a film on the named plane with a free face, and under uniaxial stress a bar along the named direction with free sides, both by linear elasticity. The values hold only for the printed form and its copies under the host's symmetry. Any form on an unlike site or along an unlike bond wasn't strained, though it can lie close in energy and have slopes of the other sign.", "notes": [], "host_crystal": {"space_group": "P2/m", "a_b_c_Å": {"HSE06": [5.751, 3.292, 8.862], "DD-r²SCAN": [5.718, 3.272, 8.774], "r²SCAN": [5.758, 3.296, 8.828]}, "β_in_HSE06_degrees": 103.1, "volume_per_atom_Å3": {"HSE06": 11.67, "DD-r²SCAN": 11.42, "r²SCAN": 11.65}, "bulk_modulus_GPa": {"HSE06": 171, "DD-r²SCAN": 189, "r²SCAN": 176}, "elastic_constants_in_HSE06_GPa": {"C11": 278, "C12": 146, "C13": 133, "C15": 8, "C22": 283, "C23": 132, "C25": -10, "C33": 206, "C35": 2, "C44": 73, "C46": -11, "C55": 71, "C66": 66}, "band_gap_eV": {"HSE06": 3.03, "DD-r²SCAN": 4.2, "r²SCAN": 1.79}, "gap_under_pressure_meV_per_GPa": {"HSE06": 23.1, "DD-r²SCAN": 23.0, "r²SCAN": 19.7}, "dipole_to_add_per_unit_charge_for_the_conduction_band_in_HSE06_eV": [6.1, 8.3, 1.0, 0.0, 0.0, 0.0]}, "states": [{"charge": 1, "net_spin_μB": 0, "structure_in_HSE06": {"point_group_within_0.1_Å": "m", "in_words": "One Si has 4 O at 1.63 to 1.67 Å, and lies 0.31 Å from a site of Ga, which in the perfect crystal has 5 neighbours at a mean 1.95 Å. The host's other largest moves are O by 0.34 Å.", "nearest_atoms_Å": ["Si 0.00 0.00 0.00", "O -1.58 0.00 -0.39", "O 0.03 0.00 1.67", "O 0.79 1.41 -0.40", "O 0.78 -1.41 -0.40"]}, "Bader_charges_and_volumes_in_HSE06": "Si +3.29 e and 2.9 Å³; the perfect host's Ga +1.99 e and 8.0 Å³; the perfect host's In +1.98 e and 11.6 Å³; the perfect host's O -1.33 e and 13.1 Å³; the perfect host's Zn +1.35 e and 9.8 Å³", "elastic_dipole_eV": {"HSE06": [-4.0, -7.9, 3.9, 0.0, 0.5, 0.0], "DD-r²SCAN": [-4.3, -8.3, 4.2, 0.0, 0.4, 0.0], "r²SCAN": [-3.7, -7.3, 4.5, 0.0, 0.2, 0.0]}, "relaxation_volume_Å3": {"HSE06": -0.7, "DD-r²SCAN": -1.0, "r²SCAN": -0.7}, "relaxation_volume_with_the_Fermi_level_at_the_conduction_band_Å3": {"HSE06": 3.0, "DD-r²SCAN": 2.7, "r²SCAN": 2.4}, "slopes_of_the_formation_energy": {"meV_per_%_of_biaxial_strain": {"(0 0 1)": {"HSE06": 169, "DD-r²SCAN": 178, "r²SCAN": 166}}, "meV_per_%_of_strain_under_uniaxial_stress": {"[1 0 0]": {"HSE06": 33, "DD-r²SCAN": 32, "r²SCAN": 31}}}}], "agreement_of_the_methods": "Each of the defect's volumes and slopes has 3 methods. Of the 4 that aren't close to zero, they agree on every sign, and their range is a median 13% of the largest size.", "series_in_HSE06": {"hydrostatic_pressure": {"volume_change_%": [-1.5, 0.0, 1.5], "pressure_GPa": [2.68, 0.0, -2.45], "band_gap_eV": [3.092, 3.032, 2.974], "charge_+1": {"change_in_formation_energy_meV": [-15, 0, 8], "the_same_at_the_conduction_band_meV": [45, 0, -50], "mean_distance_from_Si_to_its_4_nearest_O_Å": [1.655, 1.658, 1.66]}}, "biaxial_strain_on_(0 0 1)": {"strain_%": [-2.0, -1.0, 0.0, 1.0, 2.0], "stress_GPa": [-5.47, -2.64, 0.0, 2.47, 4.77], "volume_change_per_unit_strain": 0.71, "band_gap_eV": [3.303, 3.166, 3.032, 2.904, 2.783], "rise_of_the_valence_top_beyond_its_mean_slope_meV": [0, 0, 0, -1, -5], "charge_+1": {"change_in_formation_energy_meV": [-358, -175, 0, 160, 300], "the_same_at_the_conduction_band_meV": [-87, -41, 0, 32, 50], "mean_distance_from_Si_to_its_4_nearest_O_Å": [1.649, 1.653, 1.658, 1.662, 1.666]}}, "uniaxial_stress_along_[1 0 0]": {"strain_%": [-1.0, 0.0, 1.0], "stress_GPa": [-1.73, 0.0, 1.7], "volume_change_per_unit_strain": 0.24, "band_gap_eV": [3.063, 3.032, 3.002], "charge_+1": {"change_in_formation_energy_meV": [-34, 0, 32], "the_same_at_the_conduction_band_meV": [-4, 0, 1], "mean_distance_from_Si_to_its_4_nearest_O_Å": [1.656, 1.658, 1.659]}}}, "run_times": ["HSE06 relaxation and search for lower states of the perfect supercell, in the DFT code (168 atoms): 39 s on one H100.", "HSE06 relaxation and search for lower states, in the DFT code (168 atoms): 42 s on one H200.", "HSE06 relaxations and searches for lower states under strain of the perfect supercell, in the DFT code, 3 runs (168 atoms): 62 to 110 s each on one H200.", "HSE06 relaxations and searches for lower states under strain, in the DFT code (168 atoms): 191 s on one H200.", "DD-r²SCAN relaxation and search for lower states of the perfect supercell, in the DFT code (168 atoms): 48 s on one H200.", "DD-r²SCAN relaxation and search for lower states, in the DFT code (168 atoms): 41 s on one H200.", "r²SCAN relaxation and search for lower states of the perfect supercell, in the DFT code (168 atoms): 88 s on 16 vCPUs (AMD EPYC).", "r²SCAN relaxation and search for lower states, in the DFT code (168 atoms): 98 s on 16 vCPUs (AMD EPYC)."]}